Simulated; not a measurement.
{"property": "segregation of a dopant, solute or vacancy to a planar fault", "host": "IrAl", "host_structure": "B2", "fault": "antiphase boundary on (1 1 0), with a shift of 1/2[1 -1 1]", "guest": "W on a site of Ir", "series": ["Guests on sites of Ir at the antiphase boundary on (1 1 0), with a shift of 1/2[1 -1 1] in B2 IrAl"], "definition": "A segregation energy is that of the cell with the guest at a site, less that with it at the reference, 11.7 Å from the fault's middle. A negative one means that the fault binds the guest. As the clean fault relaxed, its two sides moved 0.7 Å sideways from the ideal structure's.", "method": "r²SCAN, with plane waves and PAW, in a fixed periodic cell of 132 sites, in which the faults lie 23 Å apart and the guest 8.5 Å from its images. The learned potential PET-MAD, which knows no charge, relaxed 15 starts, with the guest or its neighbours pushed off each site. r²SCAN relaxed every atom, from each ideal site, keeping each start's symmetry. The plane waves faded out smoothly about a cutoff of 570 eV, with Gaussian smearing of 0.2 eV, and energies are taken to zero width. It was relaxed on 3×3×1 k-points, and its energy is on 9×8×2. The DFT code's search for lower electronic states ran on each final structure, on the coarser mesh, and included magnetic ones. PBEsol and RPBE repeated the main sites as single points on r²SCAN's structures, at 330 and 330 eV. The structures were scaled by 0.999 for PBEsol and 1.013 for RPBE, which brings the pure host to that functional's own volume. There is no spin–orbit coupling, and no vibration or temperature. Neighbours are listed out to 3.16 Å, or to 1.22 times the nearest one's distance if that is more. The ideal sites, and any forms of the potential's, were relaxed both from a moment of 2 μB on the guest and from none.", "known_errors": "These segregation energies haven't been checked against measurements. Wider or longer cells, or denser k-meshes, moved the energies of ten substitutional solutes in nonmagnetic elemental metals by 0.005 eV (5%) on average, and at most by 0.02. Larger cells weren't tried in compounds. A search with three times the starts and no symmetry changed one of 13 cases drawn at random, none of them an interstitial, by over 0.01 eV. That was Ni in TiN, by 0.06, which can leave its site in several directions. A metal's expansion is an estimate, corrected by the finer mesh's stress and a guessed stiffness, and can differ by 0.05 Å from its relaxed structure's.", "doubts": ["Some of these results are doubtful; see the notes after them."], "segregation_energy_on_the_site_nearest_the_fault's_middle_eV": {"r2SCAN": 0.092, "PBEsol": 0.07, "RPBE": 0.087}, "agreement": "The methods agree on the sign. They span 0.022, or 27% of their mean size.", "sites": [{"height_ang": 1.15, "segregation_energy_eV": {"r2SCAN": 0.092, "PBEsol": 0.07, "RPBE": 0.087}, "r2SCAN": {"without_the_guest": {"neighbours_ang": "2 Al at 2.535, 1 Al at 2.554, 2 Al at 2.563, 2 Al at 2.625, 1 Ir at 2.917, 4 Ir at 2.994, 1 Ir at 3.076", "bader_charge_e": -2.39}, "neighbours_ang": "2 Al at 2.610, 1 Al at 2.651, 1 Ir at 2.651, 1 Ir at 2.674, 1 Al at 2.703, 1 Al at 2.709, 1 Al at 2.733, 1 Al at 2.739, 1 Ir at 2.927, 1 Ir at 2.941, 1 Ir at 3.073, 1 Ir at 3.149", "move_off_the_site_ang": 0.29, "bader_charge_e": -0.83, "segregation_on_the_coarser_mesh_eV": -0.153}}, {"height_ang": 3.26, "segregation_energy_eV": {"r2SCAN": 0.808, "PBEsol": 0.886, "RPBE": 0.799}, "r2SCAN": {"without_the_guest": {"neighbours_ang": "2 Al at 2.547, 2 Al at 2.590, 2 Al at 2.597, 2 Al at 2.670, 1 Ir at 2.917, 1 Ir at 2.967, 3 Ir at 2.994, 1 Ir at 3.076", "bader_charge_e": -2.28}, "neighbours_ang": "2 Al at 2.628, 2 Al at 2.636, 2 Al at 2.647, 2 Al at 2.671, 1 Ir at 2.782, 2 Ir at 2.990, 1 Ir at 3.034, 1 Ir at 3.044, 1 Ir at 3.052", "move_off_the_site_ang": 0.09, "bader_charge_e": -1.11, "moment_muB": 1.14, "segregation_on_the_coarser_mesh_eV": 0.617}}, {"height_ang": 5.36, "segregation_energy_eV": {"r2SCAN": 0.537}, "r2SCAN": {"without_the_guest": {"neighbours_ang": "2 Al at 2.567, 4 Al at 2.593, 2 Al at 2.641, 1 Ir at 2.967, 1 Ir at 2.980, 4 Ir at 2.994", "bader_charge_e": -2.27}, "neighbours_ang": "2 Al at 2.576, 4 Al at 2.585, 2 Al at 2.614, 1 Ir at 3.004, 2 Ir at 3.013, 1 Ir at 3.032, 1 Ir at 3.051, 1 Ir at 3.057", "move_off_the_site_ang": 0.03, "bader_charge_e": -1.92, "segregation_on_the_coarser_mesh_eV": 0.453}}, {"height_ang": 9.58, "segregation_energy_eV": {"r2SCAN": 0.058}, "r2SCAN": {"without_the_guest": {"neighbours_ang": "4 Al at 2.590, 2 Al at 2.593, 2 Al at 2.604, 2 Ir at 2.986, 4 Ir at 2.993", "bader_charge_e": -2.31}, "neighbours_ang": "3 Al at 2.570, 3 Al at 2.573, 2 Al at 2.581, 2 Ir at 3.021, 4 Ir at 3.049", "move_off_the_site_ang": 0.01, "bader_charge_e": -2.14, "segregation_on_the_coarser_mesh_eV": 0.054}}, {"height_ang": 11.69, "role": "the reference", "stands_at_eV": 0.0, "r2SCAN": {"without_the_guest": {"neighbours_ang": "8 Al at 2.594, 2 Ir at 2.987, 4 Ir at 2.993", "bader_charge_e": -2.31}, "neighbours_ang": "8 Al at 2.572, 2 Ir at 3.021, 4 Ir at 3.050", "move_off_the_site_ang": 0.0, "bader_charge_e": -2.16}}], "relaxation_volume_at_the_reference_from_the_cell's_pressure_r2SCAN_ang3": 2.3, "clean_fault_r2SCAN": {"energy_mJ_per_m2": 576, "expansion_along_the_normal_ang": 0.19, "volume_for_each_site_ang3": 13.52}, "perfect_crystal_r2SCAN": {"space_group": "Pm-3m (221)", "unstrained_cell_to_which_the_indices_refer": {"a_ang": 2.994, "b_ang": 2.994, "c_ang": 2.994, "alpha": 90.0, "beta": 90.0, "gamma": 90.0}, "bulk_modulus_at_fixed_shape_and_sites_GPa": 250}, "structures_r2SCAN": {"about": "The atoms are those nearest the guest, in Å from it, with z along the fault's normal.", "cell_ang": [[0.0, 8.467, 0.0], [-8.981, 0.0, 0.0], [-1.497, 0.723, 23.471]], "at_a_height_of_1.15_ang": ["W 0.000 0.000 0.000", "Al -1.583 -2.065 0.186", "Al 1.596 -2.059 0.179", "Ir -1.439 -0.753 -2.096", "Al 0.012 1.472 -2.205", "Ir 1.465 -0.765 -2.102", "Al -1.456 2.276 0.096", "Al 1.470 2.274 0.095", "Al -1.499 0.070 2.284", "Al 1.512 0.070 2.283", "Ir -2.914 0.190 0.200", "Ir 2.928 0.189 0.202", "Ir 0.008 -2.007 2.327", "Ir 0.007 2.153 2.298", "Al 0.008 -2.894 -2.070", "Al -2.985 1.360 -2.083", "Al 2.998 1.358 -2.083", "Ir 0.009 -4.045 0.223", "Al 0.010 -0.695 -4.233", "Ir -3.004 -2.049 2.347", "Ir 3.017 -2.049 2.346", "Ir -2.990 2.182 2.316", "Ir -1.514 3.463 -2.196", "Ir 1.527 3.462 -2.198", "Ir 3.003 2.182 2.317", "Ir 0.007 0.055 4.439", "Al -3.005 -2.886 -2.091", "Al 3.019 -2.887 -2.089", "Ir -1.501 1.406 -4.303", "Ir 1.515 1.410 -4.304"], "at_the_reference": ["W 0.000 0.000 0.000", "Al -1.481 0.000 -2.103", "Al -1.481 2.102 0.001", "Al -1.482 -2.103 0.000", "Al 1.481 0.000 2.103", "Al 1.482 2.103 0.000", "Al 1.481 -2.102 -0.001", "Al -1.482 0.000 2.104", "Al 1.482 0.000 -2.104", "Ir 3.021 -0.001 0.000", "Ir -3.021 0.001 0.000", "Ir 0.000 2.153 -2.161", "Ir -0.001 -2.154 -2.159", "Ir 0.001 2.154 2.159", "Ir 0.000 -2.153 2.161", "Ir 0.000 -4.234 0.000", "Ir 0.000 0.003 -4.244", "Ir 0.000 -0.003 4.244", "Ir -2.999 -2.128 2.124", "Ir 2.999 2.128 -2.124", "Ir -2.999 2.128 -2.124", "Ir 2.999 -2.128 2.124", "Ir -2.999 2.128 2.124", "Ir 2.999 -2.128 -2.124", "Ir 3.000 2.128 2.124", "Ir -3.000 -2.128 -2.124"]}, "notes_on_the_results": {"doubts": ["The two farthest sites differ by 0.058 eV, or 7% of the largest energy near the fault, so the reference is that uncertain.", "The guest's moment differs by over 1 μB between sites, so their energies are of unlike magnetic states.", "In PBEsol the largest moments at the main sites are 0, 0 and 0.16 μB, unlike r²SCAN's, so its energies are of another magnetic state.", "r²SCAN gave the host's atoms moments of up to 0.22 μB, though it isn't a magnet. It tends to overstate metals' magnetism."]}, "run_times": ["r²SCAN relaxation of the perfect crystal, in the DFT code (2 atoms): 17 s on 8 vCPUs (AMD EPYC).", "a search of a boundary's structures on the learned potential PET-MAD (22 atoms): 32 s on 16 vCPUs (AMD EPYC).", "r²SCAN relaxation of a fault, with single points of it and of the perfect crystal, in the DFT code (22 atoms): 722 s on 16 vCPUs (AMD EPYC).", "a search of a guest's sites and forms on the learned potential PET-MAD (132 atoms): 66 s on 16 vCPUs (AMD EPYC).", "r²SCAN runs of the wide cell without a guest, in the DFT code, 2 runs (132 atoms): 193 to 1,190 s each on 16 vCPUs (AMD EPYC, Intel Xeon).", "r²SCAN relaxation and single point of a guest at one site, in the DFT code, 4 runs (132 atoms): 975 to 2,822 s each on 32 vCPUs (AMD EPYC, Intel Xeon).", "r²SCAN relaxation and single point of a guest at one site, in the DFT code (132 atoms): 1,972 s on 16 vCPUs (Intel Xeon).", "r²SCAN relaxation and single point of a guest at one site, in the DFT code, 5 runs (132 atoms): 71 to 111 s each on one H100.", "PBEsol search for the perfect crystal's volume, in the DFT code (2 atoms): 5 s on 8 vCPUs (AMD EPYC).", "PBEsol single points on r²SCAN's structures, in the DFT code, 2 runs (132 atoms): 385 to 1,432 s each on 16 vCPUs (AMD EPYC, Intel Xeon).", "PBEsol single points on r²SCAN's structures, in the DFT code (132 atoms): 77 s on one H100.", "RPBE search for the perfect crystal's volume, in the DFT code (2 atoms): 6 s on 8 vCPUs (AMD EPYC).", "RPBE single points on r²SCAN's structures, in the DFT code, 2 runs (132 atoms): 401 to 2,063 s each on 16 vCPUs (AMD EPYC, Intel Xeon).", "RPBE single points on r²SCAN's structures, in the DFT code (132 atoms): 41 s on one H100."]}